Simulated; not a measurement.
{"material": "Fm-3m Rh(100) on Fdd2 Ag₂O₃(010)", "family": "metals on semiconductors and insulators", "design": {"substrate": "Ag2O3", "film": "Rh", "fit": 1}, "method": "One abrupt interface between two stoichiometric slabs in vacuum, at 0 K, with the film strained to the substrate. Indices are on the axes of each space group's standard setting. Each crystal was relaxed beforehand in r²SCAN+rVV10 in VASP. The learned potential PET-MAD ranked its faces and endings, and with D3 chose the arrangement, and but for magnetic metals and some other magnets set the film's thinning and inner displacements and each slab's far face, which DFT holds as they are. r²SCAN+rVV10 in our DFT code (PAW, 480 eV, dipole correction) relaxed up to 6 Å on each side of the interface, and the same atoms of each slab alone, for up to three pairs of endings. The values are those of the pair with the highest work of separation less the cost of its two cuts, which is the potential's less what the bare slabs gain in DFT. Band edges are those of the unstrained bulk crystals in HSE06, plus any spin–orbit shift from r²SCAN in VASP, lined up by the atoms' potentials in each slab's middle, and followed to the interface along any field there.", "check_against_measurements": {"summary": "The barriers were compared with published measurements on 249 pairs, whatever face was measured and with a pair's two barriers related by its measured gap, and were 0.45 eV off for electrons and 0.53 for holes (root mean square), with the largest misses on wide gaps. Their differences between two substrates under one metal beat predicting none, though for electrons only narrowly without the gaps of over 5 eV, but those between two metals on one substrate didn't: they were 0.44 eV off against 0.38, though 70% of those measured at 0.2 eV or more had the right sign. The works were compared with those of 62 pairs, mostly from liquid drops on ceramics or glass and then raised by 28% (the median by which the solid metals' calculated surface energies exceed their liquids' measured surface tensions), and were 0.76 J/m² too high on average, most of all on nitrides, SiC and diamond, and their differences were worse than predicting none (1.04 against 0.54 J/m²). The dipole is unchecked. Where two metals' barriers were calculated to differ by 0.65 eV or more, the measured difference was typically a third of that, so a ranking of metals is the calculation's, and may not hold in real contacts. The 25 electron barriers that were calculated at 0.6 eV or less, with 1.5 eV or more for holes, were 0.5 eV too low on average. About a fifth of the library was added after this comparison: most of its magnets, ordered alloys and semimetals, every crystal of over 24 atoms, and those with Pr, Nd or a noble gas. Eleven electron barriers with those metals, seven of them Cr's, were then 0.77 eV off, or 0.43 without Cr on BN, which was 2.2 eV too low. Three more were stopped unfinished.", "properties": {"electron barrier": {"bar": "missed, with an error in a change of substrate of 0.63 eV, against a bar of 0.40 and 1.31 for predicting no change", "least_change_taken_as_resolved": "0.65 eV"}, "hole barrier": {"bar": "missed, with an error in a change of substrate of 0.80 eV, against a bar of 0.40 and 1.71 for predicting no change", "least_change_taken_as_resolved": "0.8 eV"}}, "failed": {"a barrier's change between two metals on one substrate": "an error of 0.44 eV, against a bar of 0.40 and 0.38 for predicting no change", "work of separation": "an error in a change of 1.04 J/m², against a bar of 0.45 and 0.54 for predicting no change"}}, "known_limit": "Against measurements of liquid metals on crystals with a gap, this method's works of separation did worse than predicting no change. They are those of ideal, clean faces, and can be many times the measured ones, above all on diamond, SiC and nitrides. Our DFT code often warns that a k-mesh, which is shifted off Γ, lacks the crystal's symmetry. For 107 bulk crystals with that warning, the HSE06 gaps were within 0.1 eV of VASP's. Its effect on the slabs is untested.", "warnings": ["Nothing tests how far the two crystals would react in time, or whether this interface could be grown. Other faces, endings or oxygen contents can give very different values."], "caution": "Some of these results are doubtful; see the notes after them.", "substrate": {"formula": "Ag2O3", "space_group": "Fdd2", "lattice_lengths_A": [10.478, 12.9, 3.621], "face": "(010)", "cells_in_the_ending": 1, "outer_planes_before_relaxing": "O, Ag at 0.5 Å, O at 1.1 Å, Ag at 1.7 Å", "on_the_relaxed_bare_face": "each element's outermost atom lies at a depth of 0.0 Å for O and 0.5 Å for Ag", "hse06_gap_eV": 1.7, "r2scan_rvv10_gap_without_spin_orbit_coupling_eV": 0.71, "spin_orbit_coupling_included": true, "bare_ionisation_energy_eV": 7.62, "bare_electron_affinity_eV": 5.92}, "film": {"formula": "Rh", "space_group": "Fm-3m", "lattice_lengths_A": [3.795, 3.795, 3.795], "face": "(100)", "cells_in_the_ending": 1, "outer_planes_before_relaxing": "Rh, Rh at 1.9 Å", "note": "The lattice lengths are the unstrained crystal's, and the bare levels the strained film's.", "bare_work_function_eV": 5.19}, "fit": "8 cells of Rh(100) on 3 of Ag₂O₃(010), with [010] along [103], in 56.9 Å² and 161 atoms; the film is strained by +1.2% and −2.4% in the plane and +0.6% along its normal", "values": {"electron_barrier_eV": 0.35, "hole_barrier_eV": 1.35, "work_of_separation_J_per_m2": 4.81, "shortest_distance_across_A": 1.97, "interface_dipole_eV": -1.09}, "standard_errors": {}, "definitions": {"electron_barrier_eV": "The substrate's conduction edge less the Fermi level.", "hole_barrier_eV": "The Fermi level less the substrate's valence edge.", "work_of_separation_J_per_m2": "The energy to part the interface into two relaxed slabs, with the film still strained.", "shortest_distance_across_A": "The shortest distance between an atom of the substrate and one of the film.", "interface_dipole_eV": "How far joining raises the film's levels against the substrate's, from where a common vacuum level puts them."}, "search": ["the learned potential PET-MAD, with D3's dispersion, relaxed 32 placings, and has a work of separation of 5.03 J/m² for this one", "Ag₂O₃ ends, before relaxing and in one cell of its face, in O, Ag at 0.5 Å, O at 1.1 Å, Ag at 1.7 Å"], "other_endings": [], "bonding": "shortest distance across 1.97 Å (Rh–O, the film's atom first); contacts within 1.17 times their covalent radii and 0.7 Å of both atoms' shortest: Rh–O 29.9 per nm² at 1.97–2.20 Å", "structure": {"cell_A": [[-5.431, -5.239, 0.0], [5.431, -5.239, 0.0], [0.0, 0.0, 48.0]], "symbols": "O Ag O Ag O O Ag O Ag O O Ag O Ag O O Ag O Ag O O Ag O Ag O O Ag O Ag O O Ag O Ag O O Ag O Ag O O Ag O Ag O O Ag O Ag O O Ag O Ag O O Ag O Ag O O Ag O Ag O O Ag O Ag O O Ag O Ag O O Ag O Ag O O Ag O Ag O O Ag O Ag O O Ag O Ag O O Ag O Ag O O Ag O Ag O Rh Rh Rh Rh Rh Rh Rh Rh Rh Rh Rh Rh Rh Rh Rh Rh Rh Rh Rh Rh Rh Rh Rh Rh Rh Rh Rh Rh Rh Rh Rh Rh Rh Rh Rh Rh Rh Rh Rh Rh Rh Rh Rh Rh Rh Rh Rh Rh Rh Rh Rh Rh Rh Rh Rh Rh", "substrate_atoms": 105, "positions_from_the_learned_potential_A": [[0.8, -2.61, 6.82], [-0.58, -1.3, 7.29], [-0.21, -5.21, 7.57], [0.99, -3.8, 8.38], [-1.24, -2.46, 8.97], [1.39, -5.06, 9.98], [3.62, -6.48, 10.46], [0.55, -2.62, 11.09], [-1.83, -4.02, 11.67], [3.21, -5.42, 12.13], [-1.32, -2.8, 13.23], [2.72, -6.62, 13.69], [1.47, -5.24, 14.29], [-0.9, -3.86, 14.9], [0.49, -2.44, 15.36], [-0.41, -5.06, 16.46], [0.0, -1.24, 16.92], [-1.25, -2.62, 17.52], [0.0, -4.0, 18.12], [5.02, -5.42, 18.58], [0.49, -2.8, 19.68], [-0.9, -1.38, 20.14], [-0.34, -5.24, 20.74], [0.91, -3.86, 21.35], [-1.32, -2.44, 21.81], [1.4, -5.06, 22.91], [3.63, -6.47, 23.37], [0.55, -2.65, 24.09], [-1.79, -4.06, 24.6], [3.23, -5.46, 25.11], [-1.58, -3.27, 26.44], [1.79, -6.77, 26.03], [1.52, -6.04, 28.2], [0.13, -4.47, 27.3], [1.48, -2.54, 28.76], [-1.01, -7.85, 6.82], [-2.39, -6.54, 7.29], [3.41, -5.21, 7.57], [-0.82, -9.04, 8.38], [2.38, -2.46, 8.97], [5.01, -5.06, 9.98], [-3.62, -6.48, 10.46], [-1.26, -7.86, 11.09], [1.79, -4.02, 11.67], [-4.03, -5.42, 12.13], [2.3, -2.8, 13.23], [0.91, -1.38, 13.69], [5.09, -5.24, 14.29], [2.72, -3.86, 14.9], [-1.32, -7.68, 15.36], [3.21, -5.06, 16.46], [-1.81, -6.47, 16.92], [2.37, -2.62, 17.52], [3.63, -4.0, 18.12], [-2.22, -5.42, 18.58], [-1.32, -8.04, 19.68], [-2.71, -6.62, 20.14], [3.28, -5.24, 20.74], [-0.9, -9.09, 21.35], [2.3, -2.44, 21.81], [5.02, -5.06, 22.91], [-3.63, -6.48, 23.4], [-1.26, -7.85, 24.14], [1.86, -4.06, 24.59], [-4.08, -5.5, 25.13], [2.17, -3.3, 26.4], [-0.06, -1.68, 26.19], [-5.09, -4.95, 28.32], [3.85, -4.49, 27.23], [-0.73, -7.69, 28.75], [2.61, -7.85, 6.82], [1.23, -6.54, 7.29], [-3.83, -5.21, 7.57], [-2.63, -3.8, 8.38], [0.57, -7.7, 8.97], [-2.23, -5.06, 9.98], [-0.0, -6.48, 10.46], [2.36, -7.86, 11.09], [-0.02, -9.26, 11.67], [-0.41, -5.42, 12.13], [0.49, -8.04, 13.23], [-0.9, -6.62, 13.69], [-2.15, -5.24, 14.29], [0.91, -9.09, 14.9], [2.3, -7.68, 15.36], [-4.03, -5.06, 16.46], [1.81, -6.47, 16.92], [0.56, -7.86, 17.52], [-3.62, -4.0, 18.12], [1.4, -5.42, 18.58], [2.3, -8.04, 19.68], [0.91, -6.62, 20.14], [-3.96, -5.24, 20.74], [-2.71, -3.86, 21.35], [0.49, -7.68, 21.81], [-2.22, -5.06, 22.91], [-0.02, -6.46, 23.39], [2.37, -7.85, 24.09], [0.06, -9.28, 24.59], [-0.48, -5.49, 25.15], [0.46, -8.36, 26.33], [-1.85, -6.93, 26.15], [-2.15, -5.62, 27.99], [-3.4, -4.19, 27.24], [-1.29, -1.86, 28.79], [0.4, -8.76, 41.18], [-3.68, -4.83, 39.35], [-2.33, -6.14, 37.45], [-3.68, -4.83, 35.55], [-2.34, -6.16, 33.7], [-3.68, -4.8, 31.73], [-2.34, -5.91, 29.87], [3.11, -6.14, 41.18], [-0.97, -2.21, 39.35], [0.39, -3.52, 37.45], [-0.97, -2.21, 35.55], [0.38, -3.52, 33.66], [-0.95, -2.21, 31.79], [0.47, -3.68, 29.96], [0.4, -6.14, 41.18], [1.75, -7.45, 39.35], [-2.33, -3.52, 37.45], [1.75, -7.45, 35.55], [-2.34, -3.52, 33.63], [1.74, -7.45, 31.75], [-2.19, -3.33, 29.82], [-2.32, -6.14, 41.18], [-0.97, -7.45, 39.35], [0.39, -8.76, 37.45], [-0.97, -7.45, 35.55], [0.4, -8.75, 33.63], [-0.96, -7.44, 31.77], [0.39, -8.88, 29.83], [3.11, -3.52, 41.18], [4.47, -4.83, 39.35], [0.39, -0.9, 37.45], [4.46, -4.83, 35.55], [0.39, -0.89, 33.64], [4.43, -4.85, 31.7], [0.41, -1.08, 29.76], [0.4, -3.52, 41.18], [1.75, -4.83, 39.35], [3.11, -6.14, 37.45], [1.75, -4.83, 35.55], [3.13, -6.13, 33.62], [1.78, -4.83, 31.8], [2.87, -5.9, 29.65], [-2.32, -3.52, 41.18], [-0.97, -4.83, 39.35], [0.39, -6.14, 37.45], [-0.97, -4.83, 35.55], [0.39, -6.14, 33.63], [-0.97, -4.83, 31.77], [0.25, -6.23, 29.75], [0.4, -0.9, 41.18], [1.75, -2.21, 39.35], [3.11, -3.52, 37.45], [1.75, -2.21, 35.55], [3.11, -3.53, 33.66], [1.78, -2.17, 31.8], [3.12, -3.28, 29.72]], "relaxed_positions_A": [[0.8, -2.61, 6.82], [-0.58, -1.3, 7.29], [-0.21, -5.21, 7.57], [0.99, -3.8, 8.38], [-1.24, -2.46, 8.97], [1.39, -5.06, 9.98], [3.62, -6.48, 10.46], [0.55, -2.62, 11.09], [-1.83, -4.02, 11.67], [3.21, -5.42, 12.13], [-1.32, -2.8, 13.23], [2.72, -6.62, 13.69], [1.47, -5.24, 14.29], [-0.9, -3.86, 14.9], [0.49, -2.44, 15.36], [-0.41, -5.06, 16.46], [0.0, -1.24, 16.92], [-1.25, -2.62, 17.52], [0.0, -4.0, 18.12], [5.02, -5.42, 18.58], [0.49, -2.8, 19.68], [-0.9, -1.38, 20.14], [-0.34, -5.24, 20.74], [0.91, -3.86, 21.35], [-1.32, -2.44, 21.81], [1.4, -5.06, 22.91], [3.64, -6.47, 23.38], [0.58, -2.64, 24.1], [-1.8, -4.05, 24.57], [3.2, -5.48, 25.11], [-1.59, -3.19, 26.35], [1.74, -6.78, 26.08], [2.05, -6.03, 28.31], [0.3, -4.42, 27.29], [2.12, -2.33, 28.88], [-1.01, -7.85, 6.82], [-2.39, -6.54, 7.29], [3.41, -5.21, 7.57], [-0.82, -9.04, 8.38], [2.38, -2.46, 8.97], [5.01, -5.06, 9.98], [-3.62, -6.48, 10.46], [-1.26, -7.86, 11.09], [1.79, -4.02, 11.67], [-4.03, -5.42, 12.13], [2.3, -2.8, 13.23], [0.91, -1.38, 13.69], [5.09, -5.24, 14.29], [2.72, -3.86, 14.9], [-1.32, -7.68, 15.36], [3.21, -5.06, 16.46], [-1.81, -6.47, 16.92], [2.37, -2.62, 17.52], [3.63, -4.0, 18.12], [-2.22, -5.42, 18.58], [-1.32, -8.04, 19.68], [-2.71, -6.62, 20.14], [3.28, -5.24, 20.74], [-0.9, -9.09, 21.35], [2.3, -2.44, 21.81], [5.02, -5.06, 22.91], [-3.61, -6.49, 23.41], [-1.23, -7.88, 24.06], [1.86, -4.07, 24.59], [-4.08, -5.51, 25.14], [2.13, -3.37, 26.45], [-0.07, -1.65, 26.19], [-4.87, -4.9, 28.38], [3.96, -4.48, 27.28], [-0.51, -7.48, 28.85], [2.61, -7.85, 6.82], [1.23, -6.54, 7.29], [-3.83, -5.21, 7.57], [-2.63, -3.8, 8.38], [0.57, -7.7, 8.97], [-2.23, -5.06, 9.98], [-0.0, -6.48, 10.46], [2.36, -7.86, 11.09], [-0.02, -9.26, 11.67], [-0.41, -5.42, 12.13], [0.49, -8.04, 13.23], [-0.9, -6.62, 13.69], [-2.15, -5.24, 14.29], [0.91, -9.09, 14.9], [2.3, -7.68, 15.36], [-4.03, -5.06, 16.46], [1.81, -6.47, 16.92], [0.56, -7.86, 17.52], [-3.62, -4.0, 18.12], [1.4, -5.42, 18.58], [2.3, -8.04, 19.68], [0.91, -6.62, 20.14], [-3.96, -5.24, 20.74], [-2.71, -3.86, 21.35], [0.49, -7.68, 21.81], [-2.22, -5.06, 22.91], [-0.01, -6.47, 23.4], [2.37, -7.85, 24.04], [0.06, -9.3, 24.57], [-0.52, -5.5, 25.16], [0.41, -8.42, 26.34], [-1.92, -6.93, 26.2], [-1.71, -4.91, 28.37], [-3.29, -4.12, 27.22], [-0.77, -2.08, 28.77], [0.79, -8.82, 41.19], [-3.29, -4.89, 39.36], [-1.93, -6.2, 37.46], [-3.29, -4.89, 35.56], [-1.93, -6.19, 33.67], [-3.29, -4.89, 31.71], [-1.93, -6.21, 29.85], [3.5, -6.2, 41.19], [-0.57, -2.27, 39.36], [0.78, -3.58, 37.46], [-0.58, -2.27, 35.56], [0.78, -3.58, 33.69], [-0.6, -2.27, 31.81], [0.86, -3.58, 29.93], [0.79, -6.2, 41.19], [2.14, -7.51, 39.36], [-1.93, -3.58, 37.46], [2.14, -7.5, 35.56], [-1.94, -3.58, 33.66], [2.15, -7.54, 31.79], [-1.85, -3.54, 29.82], [-1.93, -6.2, 41.19], [-0.57, -7.51, 39.36], [0.78, -8.82, 37.46], [-0.58, -7.5, 35.56], [0.79, -8.82, 33.65], [-0.55, -7.5, 31.83], [0.75, -8.81, 29.86], [3.5, -3.58, 41.19], [4.86, -4.89, 39.36], [0.78, -0.96, 37.46], [4.86, -4.89, 35.56], [0.78, -0.95, 33.67], [4.82, -4.89, 31.77], [0.7, -1.03, 29.81], [0.79, -3.58, 41.19], [2.14, -4.89, 39.36], [3.5, -6.2, 37.46], [2.14, -4.89, 35.56], [3.51, -6.19, 33.65], [2.15, -4.89, 31.76], [3.4, -6.14, 29.78], [-1.93, -3.58, 41.19], [-0.57, -4.89, 39.36], [0.78, -6.2, 37.46], [-0.58, -4.89, 35.56], [0.78, -6.19, 33.66], [-0.55, -4.89, 31.76], [0.78, -6.19, 29.82], [0.79, -0.96, 41.19], [2.14, -2.27, 39.36], [3.5, -3.58, 37.46], [2.14, -2.27, 35.56], [3.5, -3.58, 33.69], [2.14, -2.24, 31.85], [3.48, -3.53, 29.91]], "largest_force_eV_per_A": 0.056}, "notes_on_the_results": {"warnings": ["The slab of Ag₂O₃ carries a field, by which its levels are put 0.16 eV lower at the interface than in its middle. The values are less sure for that.", "The joined cell has rearranged, moving an atom of O in Ag₂O₃ by 2.4 Å, and another search could end elsewhere.", "The crystals have begun to react or mix, and the values include that. These atoms have lost at least half of their shortest bonds to their own crystal, and are bonded to the other: 4 O of Ag₂O₃ (from Ag to Rh)."]}, "run_times": ["structure search with the learned potential PET-MAD and D3 (161 atoms): 449 s on 16 vCPUs (AMD EPYC).", "r²SCAN+rVV10 potentials and edges of a bulk crystal in our DFT code (10 atoms): 10 s on 16 vCPUs (Intel Xeon).", "HSE06 band edges of a bulk crystal in our DFT code (10 atoms): 29 s on 16 vCPUs (Intel Xeon).", "r²SCAN+rVV10 relaxation of a slab in our DFT code, 4 runs (56 to 161 atoms): 47 to 1,904 s each on 16 vCPUs (AMD EPYC).", "r²SCAN+rVV10 single point of a slab in our DFT code, 3 runs (56 to 161 atoms): 65 to 331 s each on 16 vCPUs (AMD EPYC, Intel Xeon)."]}